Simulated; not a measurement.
{"subject": "Diffusion of C along the (11-22)[1-100] symmetric tilt boundary of Ru (hcp)", "series": ["Solutes and the host's own atoms diffusing along the (11-22)[1-100] symmetric tilt boundary of Ru (hcp), in which the moving element changes", "Diffusion of C along grain boundaries of Ru (hcp), in which the boundary changes", "Diffusion of C along the (11-22)[1-100] symmetric tilt boundary of metals, in which the host changes"], "method": "Plane-wave PAW r²SCAN, at a cutoff of 450 eV, with no spin–orbit coupling, zero-point energy, tunnelling or entropy. The periodic cell has 176 sites and one defect, 10.1 Å from its images. Its size is fixed, as are the atoms at its second boundary, 12.7 Å away. The perfect crystal's cell has 96 sites, and meshes that are about as dense. A learned potential proposed the defect's forms and the hops between them, some of several atoms at once, within about 4.5 Å of the boundary. An optimiser of ours then relaxed on r²SCAN's forces the forms that might be lowest, and the forms and saddles of the lowest routes, aiming at 0.03 eV/Å, on 4 k-points and with a Gaussian smearing of 0.25 eV. Those runs had no spin. Hops in which atoms pass from site to site in a ring round the cell were left out. Each relaxed hop was traced from end to end, in steps that move no atom by more than about 1 Å, so a short one may have no points but its ends and its top. No frequencies were calculated. Each energy is a single point on 25 k-points, with a search for lower electronic states, extrapolated from a smearing of 0.15 eV. There the program solves a few k-points and interpolates to the rest, and the search's trials take a coarser mesh. The other methods are such single points on r²SCAN's deciding structures, on 25 k-points, scaled to their own volume of Ru: PBEsol (390 eV, lengths × 0.9954) and RPBE (390 eV, lengths × 1.0116). Lengths, charges and moments are r²SCAN's. A route is a chain of hops that carries C on without end, at least partly along the named direction, and its migration barrier is its highest point over that defect's lowest form. Each activation energy counts from the lowest state in its own cell, so where the boundary binds the mover it can have a higher one than the crystal and still carry more. An activation energy adds the cost of forming that defect from the lowest state of C in the same cell, with the host's atoms taken from or given to the perfect crystal. C was made to travel only as an interstitial.", "known_errors": "In random cases without a gap, a second search, twice as hard and on another potential, changed the easiest direction's value by 0.03 eV on average (2% of the mean value), and by over 0.1 eV in 4 of 32, and the other direction's by 0.02 eV on average (1% of the mean value), and by over 0.1 eV in 3 of 32. In tests, mostly of metals' grain boundaries, a new search in a cell of about twice the area changed the easiest direction's value by 0.15 eV on average (8% of the mean value), and by over 0.1 eV in 7 of 12, and the other direction's by 0.13 eV on average (6% of the mean value), and by over 0.1 eV in 3 of 11. One ordered boundary or interface at 0 K isn't a real one, which is more disordered and has many routes.", "lab_check": "This sort missed its lab check, of activation energies in metals. Differences between guests in one metal were off by 0.41 eV, or 148% of their measured size. Differences between metals' self-diffusion were off by 0.50 eV, or 54% of their measured size. Most guests' measurements are of the triple product, which includes segregation, and were compared with the route's top over the guest in the perfect crystal. The median of three of our higher-energy boundaries stood for a polycrystal. Each was taken in its easiest direction, though a real polycrystal needs the harder ones too.", "clean_boundary": {"method": "r²SCAN", "crystal": "hcp", "disorientation_deg": 64.8, "energy_J_m2": 0.768, "excess_volume_A": 0.13, "work_of_separation_J_m2": 6.07, "roomiest_hole_radius_A": 2.03, "roomiest_hole_radius_in_the_bulk_A": 1.89, "repeat_in_coincidence_cells": 1, "found_by": "A search of 2,347 trials on interatomic potentials, ranked by the learned PET-MAD, varied the grains' slide, the boundary's number of atoms and its repeat, at the crystal's composition. r²SCAN relaxed the lowest candidates, and this is the lowest of those that ended soundly, or the simplest that ties with it."}, "in_the_perfect_crystal": [{"defect": "C on a site", "searched": {"PET-MAD": {"starts": 5, "forms": 1}, "r²SCAN": {"forms": 1}}, "forms": [{"form": "A", "C": {"neighbours_A": {"Ru": [1.97, 1.97, 1.98, 1.98, 2.21]}, "next_atom_beyond_those_A": 3.15, "Voronoi_volume_A3": 11.5, "from_the_nearest_Ru_site_A": 1.59, "Bader_charge_e": -0.76}, "over_the_lowest_form_eV": {"r²SCAN": 0.0}}], "lowest_form_over_the_lowest_state_of_C_here_eV": {"r²SCAN": 1.9, "PBEsol": 2.12, "RPBE": 1.84}}, {"defect": "C as an interstitial", "searched": {"PET-MAD": {"starts": 23, "forms": 2, "paths": 15}, "r²SCAN": {"forms": 1, "paths": 1, "further_tops_looked_at": 1}}, "forms": [{"form": "A", "C": {"neighbours_A": {"Ru": [2.0, 2.0, 2.0, 2.0, 2.0, 2.0]}, "next_atom_beyond_those_A": 3.34, "Voronoi_volume_A3": 8.0, "Bader_charge_e": -0.9}, "over_the_lowest_form_eV": {"r²SCAN": 0.0}}], "lowest_form_over_the_lowest_state_of_C_here_eV": {"r²SCAN": 0.0, "PBEsol": 0.0, "RPBE": 0.0}, "main_hops": [{"hop": 1, "between_forms": ["A", "A"], "atoms_that_move_A": [["C", 2.13]], "C_at_the_top": {"neighbours_A": {"Ru": [1.83, 1.83, 1.83]}, "next_atom_beyond_those_A": 2.65, "Voronoi_volume_A3": 9.3, "Bader_charge_e": -0.63}, "top_over_its_two_ends_eV": {"r²SCAN": [1.46, 1.46]}, "top_over_the_lowest_form_eV": {"r²SCAN": 1.46}}], "lowest_route_in_any_direction": {"hops_in_a_repeat": 2, "repeat_A": 4.26, "highest_hop": 1, "migration_barrier_eV": {"r²SCAN": 1.46, "PBEsol": 1.58, "RPBE": 1.39}}}], "at_the_boundary": [{"defect": "C on a site", "searched": {"PET-MAD": {"starts": 20, "forms": 8}, "r²SCAN": {"forms": 3}}, "forms": [{"form": "A", "C": {"height_A": 0.26, "neighbours_A": {"Ru": [1.98, 2.02, 2.03, 2.22, 2.28, 2.4]}, "next_atom_beyond_those_A": 2.87, "Voronoi_volume_A3": 11.4, "from_the_nearest_Ru_site_A": 1.76, "Bader_charge_e": -0.77}, "over_the_lowest_form_eV": {"r²SCAN": 0.0}}], "lowest_form_over_the_lowest_state_of_C_here_eV": {"r²SCAN": 1.78, "PBEsol": 2.02, "RPBE": 1.73}}, {"defect": "C as an interstitial", "searched": {"PET-MAD": {"starts": 62, "forms": 14, "paths": 300}, "r²SCAN": {"forms": 4, "paths": 6, "further_tops_looked_at": 17}}, "forms": [{"form": "A", "C": {"height_A": 0.0, "neighbours_A": {"Ru": [2.06, 2.06, 2.06, 2.08, 2.08, 2.11]}, "next_atom_beyond_those_A": 2.65, "Voronoi_volume_A3": 8.6, "Bader_charge_e": -0.85}, "over_the_lowest_form_eV": {"r²SCAN": 0.0}}, {"form": "B", "C": {"height_A": 1.73, "neighbours_A": {"Ru": [1.98, 1.99, 2.0, 2.01, 2.02, 2.04]}, "next_atom_beyond_those_A": 3.3, "Voronoi_volume_A3": 8.1, "Bader_charge_e": -0.9}, "over_the_lowest_form_eV": {"r²SCAN": 0.75}}, {"form": "C", "C": {"height_A": 0.75, "neighbours_A": {"Ru": [1.84, 1.87, 1.88, 2.02]}, "next_atom_beyond_those_A": 2.82, "Voronoi_volume_A3": 9.9, "Bader_charge_e": -0.68}, "over_the_lowest_form_eV": {"r²SCAN": 1.51}}], "lowest_form_over_the_lowest_state_of_C_here_eV": {"r²SCAN": 0.0, "PBEsol": 0.0, "RPBE": 0.0}, "main_hops": [{"hop": 1, "between_forms": ["A", "A"], "atoms_that_move_A": [["C", 3.01]], "C_at_the_top": {"height_A": 0.0, "neighbours_A": {"Ru": [1.82, 1.87, 1.87]}, "next_atom_beyond_those_A": 2.63, "Voronoi_volume_A3": 10.4, "Bader_charge_e": -0.62}, "top_over_its_two_ends_eV": {"r²SCAN": [1.56, 1.56]}, "top_over_the_lowest_form_eV": {"r²SCAN": 1.56}}, {"hop": 2, "between_forms": ["A", "C"], "atoms_that_move_A": [["C", 1.86]], "C_at_the_top": {"height_A": 0.7, "neighbours_A": {"Ru": [1.84, 1.87, 1.88]}, "next_atom_beyond_those_A": 2.35, "Voronoi_volume_A3": 9.9, "Bader_charge_e": -0.68}, "top_over_its_two_ends_eV": {"r²SCAN": [1.6, 0.09]}, "top_over_the_lowest_form_eV": {"r²SCAN": 1.6}}, {"hop": 3, "between_forms": ["B", "C"], "atoms_that_move_A": [["C", 1.71]], "C_at_the_top": {"height_A": 1.13, "neighbours_A": {"Ru": [1.83, 1.84, 1.89]}, "next_atom_beyond_those_A": 2.27, "Voronoi_volume_A3": 9.2, "Bader_charge_e": -0.71}, "top_over_its_two_ends_eV": {"r²SCAN": [1.08, 0.32]}, "top_over_the_lowest_form_eV": {"r²SCAN": 1.83}}, {"hop": 4, "between_forms": ["A", "B"], "atoms_that_move_A": [["C", 2.58]], "C_at_the_top": {"height_A": 1.1, "neighbours_A": {"Ru": [1.84, 1.84, 1.89]}, "next_atom_beyond_those_A": 2.52, "Voronoi_volume_A3": 10.0, "Bader_charge_e": -0.64}, "top_over_its_two_ends_eV": {"r²SCAN": [1.84, 1.09]}, "top_over_the_lowest_form_eV": {"r²SCAN": 1.84}}], "lowest_route_along_[1-100]": {"hops_in_a_repeat": 4, "repeat_A": {"[1-100]": 4.69, "[11-2-3]": 5.05}, "highest_hop": 4, "migration_barrier_eV": {"r²SCAN": 1.84, "PBEsol": 2.06, "RPBE": 1.74}}, "lowest_route_along_[11-2-3]": {"hops_in_a_repeat": 2, "repeat_A": {"[1-100]": 0.0, "[11-2-3]": 5.05}, "highest_hop": 1, "migration_barrier_eV": {"r²SCAN": 1.56, "PBEsol": 1.81, "RPBE": 1.49}}}], "result": {"in the perfect crystal": {"carried_in_r²SCAN_by": "C as an interstitial", "activation_energy_eV": {"r²SCAN": 1.46, "PBEsol": 1.58, "RPBE": 1.39}}, "along [1-100]": {"carried_in_r²SCAN_by": "C as an interstitial", "activation_energy_eV": {"r²SCAN": 1.84, "PBEsol": 2.06, "RPBE": 1.74}}, "along [11-2-3]": {"carried_in_r²SCAN_by": "C as an interstitial", "activation_energy_eV": {"r²SCAN": 1.56, "PBEsol": 1.81, "RPBE": 1.49}}, "segregation_energy_eV_negative_if_bound": {"r²SCAN": -0.87, "PBEsol": -0.98, "RPBE": -0.79}, "easiest_top_over_the_lowest_state_in_the_perfect_crystal_eV": {"r²SCAN": 0.69, "PBEsol": 0.83, "RPBE": 0.7}, "easiest_direction_less_the_perfect_crystal_eV": {"r²SCAN": 0.1, "PBEsol": 0.23, "RPBE": 0.09}, "agreement": "The methods agree on the sign. In r²SCAN, PBEsol and RPBE the activation energy is higher along the boundary. They span 0.14 eV, or 61% of the largest.", "with_the_segregation_energy_counted": {"about": "That difference plus the segregation energy is the change in the activation energy of the flux of C, while it's dilute and in equilibrium with the perfect crystal. A strongly bound one soon fills its sites, and then gains less.", "easiest_direction_less_the_perfect_crystal_eV": {"r²SCAN": -0.77, "PBEsol": -0.75, "RPBE": -0.69}, "agreement": "The methods agree on the sign. In r²SCAN, PBEsol and RPBE that flux has a lower activation energy along the boundary. They span 0.08 eV, or 10% of the largest."}, "log10_rates": {"about": "The common logarithm of (kT/h) exp(−E/kT), per second, with that activation energy as E. The prefactor is assumed, and entropies and correlation are left out, so it may be off by a few powers of ten.", "at_100_C": {"easiest direction": {"r²SCAN": -8.2, "PBEsol": -11.6, "RPBE": -7.2, "spread": 4.4}, "perfect crystal": {"r²SCAN": -6.8, "PBEsol": -8.4, "RPBE": -5.9, "spread": 2.5}}, "at_400_C": {"easiest direction": {"r²SCAN": 1.5, "PBEsol": -0.4, "RPBE": 2.0, "spread": 2.4}, "perfect crystal": {"r²SCAN": 2.2, "PBEsol": 1.3, "RPBE": 2.7, "spread": 1.4}}}}, "structures": {"of": "C as an interstitial, at the boundary, relaxed in r²SCAN", "cell_A": [[9.3673, 5.0477, 0.0], [0.0, 10.0955, 0.0], [0.0, 0.0, 25.3809]], "boundary_at_z_A": 12.69, "symbols": "Ru Ru Ru Ru Ru Ru Ru Ru Ru Ru Ru Ru Ru Ru Ru Ru Ru Ru Ru Ru Ru Ru Ru Ru Ru Ru Ru Ru Ru Ru Ru Ru Ru Ru Ru Ru Ru Ru Ru Ru Ru Ru Ru Ru Ru Ru Ru Ru Ru Ru Ru Ru Ru Ru Ru Ru Ru Ru Ru Ru Ru Ru Ru Ru Ru Ru Ru Ru Ru Ru Ru Ru Ru Ru Ru Ru Ru Ru Ru Ru Ru Ru Ru Ru Ru Ru Ru Ru Ru Ru Ru Ru Ru Ru Ru Ru Ru Ru Ru Ru Ru Ru Ru Ru Ru Ru Ru Ru Ru Ru Ru Ru Ru Ru Ru Ru Ru Ru Ru Ru Ru Ru Ru Ru Ru Ru Ru Ru Ru Ru Ru Ru Ru Ru Ru Ru Ru Ru Ru Ru Ru Ru Ru Ru Ru Ru Ru Ru Ru Ru Ru Ru Ru Ru Ru Ru Ru Ru Ru Ru Ru Ru Ru Ru Ru Ru Ru Ru Ru Ru Ru Ru Ru Ru Ru Ru C", "lowest_form_A": [[0.76, 2.33, 0.0], [1.58, 4.86, 0.0], [3.11, 3.06, 1.25], [3.92, 0.54, 1.25], [3.11, 3.06, 24.13], [3.92, 0.54, 24.13], [0.76, 7.38, 0.0], [1.58, 9.9, 0.0], [3.11, 8.11, 1.25], [3.92, 5.59, 1.25], [3.11, 8.11, 24.13], [3.92, 5.59, 24.13], [5.45, 7.38, 0.0], [6.26, 9.9, 0.0], [7.79, 8.11, 1.25], [8.6, 5.59, 1.25], [7.79, 8.11, 24.13], [8.6, 5.59, 24.13], [5.45, 12.43, 0.0], [6.26, 14.95, 0.0], [7.79, 13.16, 1.25], [8.6, 10.64, 1.25], [7.79, 13.16, 24.13], [8.6, 10.64, 24.13], [1.58, 1.25, 2.32], [0.76, 3.77, 2.32], [3.91, 1.97, 3.5], [3.12, 4.5, 3.5], [1.56, 2.69, 4.62], [0.78, 0.17, 4.62], [3.91, 3.43, 5.78], [3.12, 0.91, 5.78], [0.78, 1.62, 6.89], [1.56, 4.14, 6.9], [3.13, 2.36, 8.05], [3.9, 4.88, 8.06], [0.78, 3.08, 9.17], [1.57, 0.55, 9.15], [3.92, 1.28, 10.36], [3.12, 3.83, 10.36], [1.6, 1.97, 11.38], [0.77, 4.52, 11.43], [3.92, 2.71, 12.69], [3.14, 0.18, 12.69], [1.6, 1.97, 14.0], [0.78, 4.52, 13.95], [3.12, 3.83, 15.03], [3.92, 1.28, 15.03], [0.78, 3.08, 16.21], [1.57, 0.55, 16.23], [3.13, 2.36, 17.33], [3.9, 4.88, 17.33], [0.78, 1.62, 18.49], [1.56, 4.14, 18.49], [3.91, 3.43, 19.6], [3.12, 0.91, 19.6], [1.56, 2.69, 20.77], [0.78, 0.17, 20.76], [3.91, 1.97, 21.88], [3.12, 4.5, 21.88], [0.76, 3.77, 23.06], [1.58, 1.25, 23.06], [1.58, 6.3, 2.32], [0.76, 8.82, 2.32], [3.91, 7.02, 3.5], [3.12, 9.54, 3.5], [1.56, 7.74, 4.62], [0.78, 5.22, 4.62], [3.91, 8.48, 5.78], [3.12, 5.95, 5.78], [0.78, 6.66, 6.9], [1.57, 9.19, 6.89], [3.13, 7.4, 8.06], [3.91, 9.93, 8.06], [0.78, 8.12, 9.16], [1.57, 5.6, 9.18], [3.92, 6.33, 10.36], [3.1, 8.84, 10.36], [1.58, 7.02, 11.44], [0.78, 9.52, 11.39], [3.93, 7.76, 12.69], [3.12, 5.23, 12.69], [1.58, 7.03, 13.94], [0.78, 9.52, 13.99], [3.1, 8.84, 15.02], [3.92, 6.33, 15.02], [0.78, 8.12, 16.22], [1.57, 5.6, 16.2], [3.13, 7.4, 17.32], [3.91, 9.93, 17.32], [0.78, 6.66, 18.49], [1.57, 9.19, 18.49], [3.91, 8.48, 19.6], [3.12, 5.95, 19.6], [1.56, 7.74, 20.77], [0.78, 5.22, 20.76], [3.91, 7.02, 21.88], [3.12, 9.54, 21.88], [0.76, 8.82, 23.06], [1.58, 6.3, 23.06], [6.26, 6.3, 2.32], [5.45, 8.82, 2.32], [8.59, 7.02, 3.5], [7.8, 9.54, 3.5], [6.25, 7.74, 4.62], [5.47, 5.22, 4.62], [8.59, 8.48, 5.78], [7.81, 5.95, 5.78], [5.46, 6.66, 6.9], [6.25, 9.19, 6.9], [7.81, 7.4, 8.05], [8.59, 9.93, 8.05], [5.46, 8.13, 9.18], [6.25, 5.6, 9.18], [8.59, 6.34, 10.31], [7.79, 8.85, 10.36], [6.25, 7.04, 11.43], [5.44, 9.56, 11.43], [8.55, 7.74, 12.69], [7.78, 5.22, 12.69], [6.25, 7.04, 13.95], [5.44, 9.56, 13.95], [7.79, 8.85, 15.02], [8.59, 6.34, 15.08], [5.46, 8.13, 16.2], [6.25, 5.6, 16.2], [7.81, 7.41, 17.33], [8.59, 9.93, 17.33], [5.46, 6.67, 18.48], [6.25, 9.19, 18.48], [8.59, 8.48, 19.6], [7.81, 5.95, 19.6], [6.25, 7.74, 20.76], [5.47, 5.22, 20.76], [8.59, 7.02, 21.88], [7.8, 9.54, 21.88], [5.45, 8.82, 23.06], [6.26, 6.3, 23.06], [6.26, 11.34, 2.32], [5.45, 13.87, 2.32], [8.59, 12.07, 3.5], [7.8, 14.59, 3.5], [6.24, 12.79, 4.62], [5.47, 10.26, 4.62], [8.59, 13.53, 5.77], [7.81, 11.0, 5.78], [5.46, 11.71, 6.9], [6.25, 14.24, 6.9], [7.81, 12.45, 8.06], [8.59, 14.97, 8.06], [5.46, 13.17, 9.18], [6.25, 10.65, 9.18], [8.6, 11.36, 10.36], [7.78, 13.88, 10.35], [6.25, 12.08, 11.44], [5.45, 14.6, 11.43], [8.6, 12.79, 12.69], [7.78, 10.3, 12.69], [6.26, 12.08, 13.94], [5.45, 14.6, 13.95], [7.78, 13.88, 15.03], [8.6, 11.36, 15.02], [5.46, 13.17, 16.2], [6.25, 10.64, 16.2], [7.81, 12.45, 17.32], [8.59, 14.97, 17.32], [5.46, 11.72, 18.48], [6.25, 14.24, 18.48], [8.59, 13.53, 19.61], [7.81, 11.0, 19.61], [6.25, 12.79, 20.76], [5.47, 10.26, 20.76], [8.59, 12.07, 21.88], [7.8, 14.59, 21.88], [5.45, 13.87, 23.06], [6.26, 11.35, 23.06], [0.35, 0.99, 12.69]], "top_of_the_easiest_route_A": [[0.76, 2.33, 0.0], [1.58, 4.86, 0.0], [3.11, 3.06, 1.25], [3.92, 0.54, 1.25], [3.11, 3.06, 24.13], [3.92, 0.54, 24.13], [0.76, 7.38, 0.0], [1.58, 9.9, 0.0], [3.11, 8.11, 1.25], [3.92, 5.59, 1.25], [3.11, 8.11, 24.13], [3.92, 5.59, 24.13], [5.45, 7.38, 0.0], [6.26, 9.9, 0.0], [7.79, 8.11, 1.25], [8.6, 5.59, 1.25], [7.79, 8.11, 24.13], [8.6, 5.59, 24.13], [5.45, 12.43, 0.0], [6.26, 14.95, 0.0], [7.79, 13.16, 1.25], [8.6, 10.64, 1.25], [7.79, 13.16, 24.13], [8.6, 10.64, 24.13], [1.58, 1.25, 2.32], [0.76, 3.77, 2.32], [3.91, 1.97, 3.5], [3.12, 4.5, 3.5], [1.56, 2.69, 4.61], [0.78, 0.17, 4.61], [3.9, 3.43, 5.77], [3.12, 0.91, 5.78], [0.78, 1.62, 6.89], [1.56, 4.14, 6.89], [3.12, 2.36, 8.04], [3.9, 4.88, 8.05], [0.79, 3.06, 9.18], [1.57, 0.55, 9.15], [3.95, 1.29, 10.31], [3.11, 3.79, 10.37], [1.58, 1.96, 11.44], [0.78, 4.49, 11.44], [3.96, 2.82, 12.69], [3.56, 0.34, 12.69], [1.58, 1.96, 13.94], [0.78, 4.49, 13.94], [3.11, 3.79, 15.02], [3.95, 1.29, 15.07], [0.79, 3.06, 16.2], [1.57, 0.55, 16.23], [3.12, 2.36, 17.34], [3.9, 4.89, 17.33], [0.78, 1.62, 18.49], [1.56, 4.14, 18.49], [3.9, 3.43, 19.61], [3.12, 0.91, 19.61], [1.56, 2.69, 20.77], [0.78, 0.17, 20.77], [3.91, 1.97, 21.88], [3.12, 4.5, 21.88], [0.76, 3.77, 23.06], [1.58, 1.25, 23.06], [1.58, 6.3, 2.32], [0.76, 8.82, 2.32], [3.91, 7.02, 3.5], [3.12, 9.54, 3.5], [1.56, 7.74, 4.62], [0.78, 5.22, 4.61], [3.9, 8.47, 5.78], [3.12, 5.95, 5.77], [0.78, 6.66, 6.89], [1.56, 9.19, 6.89], [3.13, 7.41, 8.07], [3.9, 9.93, 8.06], [0.79, 8.11, 9.15], [1.57, 5.59, 9.18], [3.92, 6.32, 10.36], [3.11, 8.85, 10.36], [1.56, 7.01, 11.44], [0.66, 9.52, 11.29], [3.96, 7.76, 12.69], [3.11, 5.27, 12.69], [1.56, 7.01, 13.94], [0.66, 9.52, 14.09], [3.11, 8.85, 15.02], [3.92, 6.32, 15.02], [0.78, 8.11, 16.23], [1.57, 5.59, 16.21], [3.12, 7.41, 17.31], [3.9, 9.93, 17.32], [0.78, 6.66, 18.49], [1.56, 9.19, 18.49], [3.91, 8.47, 19.6], [3.12, 5.95, 19.61], [1.56, 7.74, 20.77], [0.78, 5.22, 20.77], [3.91, 7.02, 21.88], [3.12, 9.54, 21.88], [0.76, 8.82, 23.06], [1.58, 6.3, 23.06], [6.26, 6.3, 2.32], [5.45, 8.82, 2.32], [8.59, 7.02, 3.5], [7.8, 9.54, 3.5], [6.25, 7.74, 4.61], [5.47, 5.22, 4.62], [8.59, 8.48, 5.77], [7.8, 5.96, 5.77], [5.46, 6.66, 6.89], [6.25, 9.19, 6.89], [7.81, 7.4, 8.05], [8.59, 9.93, 8.05], [5.47, 8.12, 9.17], [6.24, 5.61, 9.16], [8.58, 6.35, 10.34], [7.82, 8.84, 10.35], [6.28, 7.03, 11.43], [5.52, 9.52, 11.39], [8.6, 7.75, 12.69], [7.77, 5.22, 12.69], [6.28, 7.03, 13.95], [5.51, 9.52, 13.99], [7.82, 8.84, 15.03], [8.58, 6.34, 15.05], [5.47, 8.12, 16.21], [6.24, 5.61, 16.22], [7.81, 7.4, 17.33], [8.59, 9.93, 17.33], [5.46, 6.66, 18.49], [6.25, 9.19, 18.49], [8.59, 8.48, 19.61], [7.8, 5.95, 19.61], [6.25, 7.74, 20.77], [5.46, 5.22, 20.77], [8.59, 7.02, 21.88], [7.8, 9.54, 21.88], [5.44, 8.82, 23.06], [6.26, 6.3, 23.06], [6.26, 11.34, 2.32], [5.45, 13.87, 2.32], [8.59, 12.06, 3.5], [7.8, 14.59, 3.5], [6.24, 12.79, 4.62], [5.46, 10.26, 4.62], [8.59, 13.52, 5.77], [7.8, 11.0, 5.77], [5.46, 11.72, 6.89], [6.25, 14.24, 6.89], [7.81, 12.45, 8.05], [8.58, 14.97, 8.05], [5.46, 13.18, 9.16], [6.26, 10.64, 9.17], [8.61, 11.36, 10.36], [7.73, 13.88, 10.35], [6.26, 12.08, 11.44], [5.46, 14.62, 11.43], [8.58, 12.78, 12.69], [7.79, 10.28, 12.69], [6.26, 12.08, 13.95], [5.46, 14.62, 13.95], [7.73, 13.88, 15.04], [8.61, 11.36, 15.02], [5.46, 13.17, 16.22], [6.26, 10.64, 16.22], [7.81, 12.45, 17.33], [8.58, 14.98, 17.33], [5.46, 11.72, 18.49], [6.25, 14.24, 18.49], [8.59, 13.52, 19.61], [7.8, 11.0, 19.61], [6.24, 12.79, 20.77], [5.46, 10.26, 20.77], [8.59, 12.07, 21.88], [7.8, 14.59, 21.88], [5.45, 13.87, 23.06], [6.26, 11.34, 23.06], [1.88, -0.34, 12.69]]}, "run_times": ["search for forms and paths on the learned potential PET-MAD, 15 runs (96 to 177 atoms): 1 to 2,240 s each on 8 vCPUs (AMD EPYC, AMD EPYC 9755, Intel Xeon).", "search for forms and paths on the learned potential PET-MAD, 2 runs (176 to 177 atoms): 28 to 3,109 s each on 16 vCPUs (AMD EPYC, AMD EPYC 9755).", "r²SCAN relaxations of forms, paths and saddles in the DFT code, 21 runs (176 to 177 atoms): 78 to 11,294 s each on 16 vCPUs (AMD EPYC, Intel Xeon).", "force constants on the learned potential PET-MAD, from which DFT's optimiser starts (176 atoms): 55 s on 8 vCPUs (AMD EPYC 9755).", "r²SCAN relaxations of forms, paths and saddles in the DFT code (176 atoms): 13 s on one H100.", "r²SCAN single point, with a search for lower electronic states, in the DFT code, 8 runs (176 to 177 atoms): 61 to 73 s each on one H100.", "PBEsol stresses of the perfect crystal, for its lattice, in the DFT code (2 atoms): 13 s on 16 vCPUs (AMD EPYC).", "PBEsol single point, with a search for lower electronic states, in the DFT code, 6 runs (176 to 177 atoms): 26 to 39 s each on one H100.", "RPBE stresses of the perfect crystal, for its lattice, in the DFT code (2 atoms): 13 s on 16 vCPUs (AMD EPYC).", "RPBE single point, with a search for lower electronic states, in the DFT code, 6 runs (176 to 177 atoms): 29 to 31 s each on one H100.", "r²SCAN single point, with a search for lower electronic states, in the DFT code (176 atoms): 61 s on one H200.", "r²SCAN relaxations of forms, paths and saddles in the DFT code, 3 runs (96 to 97 atoms): 268 to 1,624 s each on 8 vCPUs (AMD EPYC, Intel Xeon).", "r²SCAN single point, with a search for lower electronic states, in the DFT code, 4 runs (96 to 97 atoms): 676 to 835 s each on 8 vCPUs (AMD EPYC).", "PBEsol single point, with a search for lower electronic states, in the DFT code, 4 runs (96 to 97 atoms): 264 to 1,004 s each on 8 vCPUs (AMD EPYC, Intel Xeon).", "RPBE single point, with a search for lower electronic states, in the DFT code, 4 runs (96 to 97 atoms): 291 to 504 s each on 8 vCPUs (AMD EPYC, Intel Xeon)."]}